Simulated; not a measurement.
{"property": "how strain changes a point defect's energies", "host": "orthorhombic Si2N2O", "formula": "Si2N2O", "defect": "F on a site of O paired with an interstitial H", "symbol": "F_O–H_i", "method": "Plane-wave PAW DFT, in a supercell of 160 sites with one k-point away from Γ, Gaussian smearing of 0.01 eV and no symmetry, at 0 K and without vibrations, dispersion or spin–orbit coupling. Each charge starts from its own lowest site, structure and spin, which a search of many sites, rebonded shapes and random moves had found in r²SCAN and HSE06, without strain and with an older build. HSE06 relaxed the atoms to 0.005 eV/Å without strain, and to 0.01 at each strain of the series. DD-r²SCAN and r²SCAN each moved the atoms again, without strain. Each method has its own lattice and elastic constants, and its cutoff's middle is 510 eV in HSE06, 570 eV in DD-r²SCAN and 570 eV in r²SCAN. DD-r²SCAN is a dielectric-dependent global hybrid on r²SCAN, whose 31.1% of exact exchange is the inverse of r²SCAN's optical permittivity. Each relaxed cell was searched for lower electronic states. A strained one starts from the unstrained structure and magnetic order, so another form may come lower under strain. Dipoles come from the stress less the perfect supercell's, averaged over the defect's own symmetry. Charged formation energies have Kumagai and Oba's correction, with r²SCAN's static permittivity and its slope in the strain. Their dipoles take the band edge's own slope, in place of the program's estimated offset.", "known_error": "Against measurements, and as a share of their mean size, HSE06 missed the volumes of 12 dopants in Si, Ge, GaAs and diamond by 20% on average, the pressure shifts of 16 levels in Si, Ge, GaAs and InP by 19%, and the traceless dipoles of 6 defects in Si and diamond by 26%, with every clear sign right. Most of those levels' shifts are largely the band's own. No other host was checked, and so no oxide or nitride.", "definitions": "Strain and stress are positive in tension. The conventional cell's a lies along x and its b in the plane of x and y, and tensors are listed as xx, yy, zz, yz, xz and xy. The elastic dipole is minus the formation energy's slope in the strain, with the atoms' chemical potentials fixed. The relaxation volume is that energy's slope in the pressure, where 1 Å³ is 6.24 meV/GPa. It's the crystal's change of volume at a fixed number of sites. An atom's listed neighbours are only its nearest, and may leave out bonds that are over about a tenth longer. A charged defect's values depend on where its electrons go, and have the Fermi level tied to the valence band's top unless they name the conduction band. Where a strain splits either edge, dipoles and slopes take its mean, while the series takes the highest valence state and the lowest conduction one. Under biaxial strain the crystal is a film on the named plane with a free face, and under uniaxial stress a bar along the named direction with free sides, both by linear elasticity. The values hold only for the printed form and its copies under the host's symmetry. Any form on an unlike site or along an unlike bond wasn't strained, though it can lie close in energy and have slopes of the other sign.", "notes": ["By the search it can also take the charge 0 and +2, at which it wasn't strained."], "host_crystal": {"space_group": "Cmc2_1", "a_b_c_Å": {"HSE06": [8.887, 5.506, 4.857], "DD-r²SCAN": [8.832, 5.474, 4.829], "r²SCAN": [8.885, 5.501, 4.856]}, "volume_per_atom_Å3": {"HSE06": 11.88, "DD-r²SCAN": 11.67, "r²SCAN": 11.87}, "bulk_modulus_GPa": {"HSE06": 143, "DD-r²SCAN": 147, "r²SCAN": 134}, "elastic_constants_in_HSE06_GPa": {"C11": 337, "C12": 91, "C13": 59, "C22": 260, "C23": 39, "C33": 337, "C44": 143, "C55": 64, "C66": 80}, "band_gap_eV": {"HSE06": 6.59, "DD-r²SCAN": 8.2, "r²SCAN": 5.63}, "gap_under_pressure_meV_per_GPa": {"HSE06": 57.8, "DD-r²SCAN": 63.2, "r²SCAN": 66.4}, "dipole_to_add_per_unit_charge_for_the_conduction_band_in_HSE06_eV": [11.1, 5.8, 9.1, 0.0, 0.0, 0.0]}, "states": [{"charge": -2, "net_spin_μB": 0, "structure_in_HSE06": {"point_group_within_0.1_Å": "1", "in_words": "One F lies between the sites, with 1 Si at 1.73 Å. One H lies between the sites, with 1 Si at 1.56 Å. A site of O, which in the perfect crystal has 2 neighbours at a mean 1.62 Å, is empty, with 1 Si at 1.06 Å and 1 Si at 1.40 Å from its middle. The host's other largest moves are Si by 0.59 Å and Si by 0.30 Å.", "nearest_atoms_Å": ["F -0.12 -0.96 0.82", "H -0.18 0.46 -1.08", "Si -0.76 0.58 0.36", "Si 1.59 0.91 0.58"]}, "Bader_charges_and_volumes_in_HSE06": "F -0.90 e and 13.4 Å³; H -0.72 e and 8.7 Å³; the perfect host's N -2.39 e and 17.4 Å³; the perfect host's O -1.69 e and 17.7 Å³; the perfect host's Si +3.24 e and 3.0 Å³", "elastic_dipole_eV": {"HSE06": [0.5, -0.3, 7.1, -1.3, 4.4, 6.0], "DD-r²SCAN": [1.1, 0.2, 7.7, -1.6, 4.7, 6.4], "r²SCAN": [1.6, 1.9, 8.8, -1.6, 4.5, 5.9]}, "relaxation_volume_Å3": {"HSE06": 2.6, "DD-r²SCAN": 3.2, "r²SCAN": 4.8}, "relaxation_volume_with_the_Fermi_level_at_the_conduction_band_Å3": {"HSE06": -15.9, "DD-r²SCAN": -17.1, "r²SCAN": -16.5}, "slopes_of_the_formation_energy": {"meV_per_%_of_biaxial_strain": {"(0 0 1)": {"HSE06": 19, "DD-r²SCAN": 7, "r²SCAN": -14}}, "meV_per_%_of_strain_under_uniaxial_stress": {"[1 0 0]": {"HSE06": 4, "DD-r²SCAN": 0, "r²SCAN": 0}}}}], "agreement_of_the_methods": "Each of the defect's volumes and slopes has 3 methods. Of the 3 that aren't close to zero, they differ on the sign of 1 (the biaxial slope for the charge -2 on (0 0 1)), and their range is a median 45% of the largest size.", "series_in_HSE06": {"hydrostatic_pressure": {"volume_change_%": [-1.5, 0.0, 1.5], "pressure_GPa": [2.08, 0.0, -2.21], "band_gap_eV": [6.716, 6.587, 6.467], "charge_-2": {"change_in_formation_energy_meV": [51, 0, -22], "mean_distance_from_F_to_its_1_nearest_Si_Å": [1.736, 1.733, 1.73], "mean_distance_from_H_to_its_1_nearest_Si_Å": [1.566, 1.561, 1.556]}}, "biaxial_strain_on_(0 0 1)": {"strain_%": [-2.0, -1.0, 0.0, 1.0, 2.0], "stress_GPa": [-6.86, -3.59, 0.0, 3.87, 7.85], "volume_change_per_unit_strain": 1.71, "band_gap_eV": [6.892, 6.735, 6.587, 6.447, 6.306], "rise_of_the_valence_top_beyond_its_mean_slope_meV": [-27, -7, 0, -6, -22], "charge_-2": {"change_in_formation_energy_meV": [58, 1, 0, 30, 59], "mean_distance_from_F_to_its_1_nearest_Si_Å": [1.747, 1.742, 1.733, 1.725, 1.715], "mean_distance_from_H_to_its_1_nearest_Si_Å": [1.589, 1.575, 1.561, 1.546, 1.529]}}, "uniaxial_stress_along_[1 0 0]": {"strain_%": [-1.0, 0.0, 1.0], "stress_GPa": [-2.97, 0.0, 3.0], "volume_change_per_unit_strain": 0.53, "band_gap_eV": [6.659, 6.587, 6.501], "charge_-2": {"change_in_formation_energy_meV": [-10, 0, -1], "mean_distance_from_F_to_its_1_nearest_Si_Å": [1.742, 1.733, 1.726], "mean_distance_from_H_to_its_1_nearest_Si_Å": [1.569, 1.561, 1.553]}}}, "run_times": ["HSE06 relaxation and search for lower states of the perfect supercell, in the DFT code (160 atoms): 24 s on one H200.", "HSE06 relaxation and search for lower states, in the DFT code (161 atoms): 1,536 s on 8 vCPUs (AMD EPYC 9755).", "HSE06 relaxations and searches for lower states under strain of the perfect supercell, in the DFT code, 3 runs (160 atoms): 44 to 80 s each on one H200.", "HSE06 relaxations and searches for lower states under strain, in the DFT code (161 atoms): 9,034 s on 8 vCPUs (Intel Xeon).", "DD-r²SCAN relaxation and search for lower states of the perfect supercell, in the DFT code (160 atoms): 47 s on one H200.", "DD-r²SCAN relaxation and search for lower states, in the DFT code (161 atoms): 38 s on one H100.", "r²SCAN relaxation and search for lower states of the perfect supercell, in the DFT code (160 atoms): 101 s on 8 vCPUs (AMD EPYC).", "r²SCAN relaxation and search for lower states, in the DFT code (161 atoms): 152 s on 8 vCPUs (Intel Xeon)."]}